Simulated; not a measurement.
{"series": "The size of Mg on a site of Si in crystals with a gap, at the charge -2", "what_changes": "the host", "about": "These values are gathered from the members' own records, and the series may have further members that aren't given here. A pair of members is compared in the methods that have both. The methods disagree on it if two put it in opposite orders, each by more than any stated margin, and it's otherwise too close to tell if one is within that margin. Signs are counted likewise. A percentage is null where the mean size is within the margin. Agreement between methods doesn't show that they're right.", "quantities": [{"quantity": "the relaxation volume with the Fermi level tied to the valence band's edge, in Å³", "methods_and_checks": ["Plane-wave PAW DFT, from supercells' stresses, with each method on its own lattice. Against measurements, and as a share of their mean size, HSE06 missed the volumes of 12 dopants in Si, Ge, GaAs and diamond by 20% on average, the pressure shifts of 16 levels in Si, Ge, GaAs and InP by 19%, and the traceless dipoles of 6 defects in Si and diamond by 26%, with every clear sign right. Most of those levels' shifts are largely the band's own. No other host was checked, and so no oxide or nitride."], "members": [{"member": "3C-SiC", "HSE06": 8.2, "DD-r²SCAN": 8.2, "r²SCAN": 8.0}, {"member": "4H-SiC", "HSE06": 8.1, "DD-r²SCAN": 8.1, "r²SCAN": 8.0}, {"member": "silicon", "HSE06": 10.7, "DD-r²SCAN": 10.7, "r²SCAN": 10.6}, {"member": "α-quartz", "note": "This volume may depend on the supercell."}, {"member": "β-Si3N4", "HSE06": 10.1, "DD-r²SCAN": 9.9, "r²SCAN": 10.2}]}]}